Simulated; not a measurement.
{"reaction": "HfCp2Cl2 + cyclo[NHSiH2NHSiH2] → Hf(NHSiH2NHSiH2(cyclo[CHCHCHCHCH]))CpCl2", "site": "cyclo[NHSiH2NHSiH2] stands for a silazane ring of two Si. The surface is silicon nitride.", "what": "Exchange, which opens the ring. It breaks Hf–C and Si–N, and makes Hf–N and Si–C.", "abbreviations": {"Cp": "cyclopentadienyl, C5H5"}, "about": "In area-selective deposition, unwanted growth often starts at a few sites or flaws of the surface that should stay bare. This is one first reaction at such a site, of a precursor, a fragment of one, an inhibitor, a co-reactant or a by-product. The second reactant is a small molecule that stands for one site of a surface, and its other groups only cap the bonds that would go on into the solid. It's free in the gas, so it lacks the solid's stiffness, crowding and neighbouring sites, and a cap that bends round and binds can set a value or a trend. Each molecule is taken as a monomer, though some dimerise, as many of Al's do. The entropies and rates are those of two free molecules, so they don't give a chance of sticking to a surface. The reaction was listed by rule, so the same pair may react faster in another way, and its molecules may never have been made. A complex may be held by a cap, and needn't be the lowest. Formulas show which atoms were joined at the start, and no multiple bonds.", "method": {"program": "PySCF 2.15.1, in Gaussian basis sets with density fitting. Elements beyond Kr have scalar-relativistic core potentials, and lighter ones no relativity.", "search": "The learned potential OrbMol-v2 searched each molecule's shapes, conformers and spins. It sought the path from random guesses with the bonds half made, and by drawing the free molecules together, and followed each saddle down on both sides. Isomers of one complex are taken to interconvert freely.", "structures": "The lowest few forms of each molecule and the lowest path's saddles were relaxed in ωB97X-D3(BJ), in def2-TZVP with def2-SVP on C and H. So were that path's intermediates, and the reactants' complex and the deepest one where the potential binds them by over 34 kJ/mol, in one whole spin. That functional also gave the harmonic vibrations (by finite differences), the dipoles, the Mayer bond orders and the Hirshfeld charges, whose free atoms are spherical, spin-restricted Hartree–Fock ones.", "energies": "Single points on those structures in def2-TZVPD, with no counterpoise correction. ωB97M-V is the main method, and each molecule has the spin that is lowest in it. Open shells are unrestricted, and so is a singlet saddle, pair's complex or molecule with a partly filled d shell, where ωB97X-D3(BJ) finds that lower. Those states were tested for stability only in that functional, from which the others start. The d⁰ molecules of Cr, Ru and Os were tested too, unless a doubt says otherwise, but are taken as open shells only where all four functionals prefer that by 8 kJ/mol or more, since exact exchange favours it. Other singlet molecules are restricted and untested. r²SCAN has no exact exchange, and usually puts barriers too low. Spin–orbit coupling is left out, but for the levels of free O, OH and halogen atoms, which are from separate first-order PBE0 runs in our DFT code.", "thermal_terms": "Ideal gases at 1 bar, of rigid rotors with unscaled harmonic vibrations, each in one conformer. The entropy of modes under about 100 cm⁻¹ is damped by Grimme's formula. All the methods share these terms.", "rates": "Transition-state theory from the free reactants over each saddle, with Eckart's tunnelling. That is in series with their meeting, as hard spheres 5 Å across, and with the products' parting, by detailed balance with such a meeting (or for a single product, with its falling apart at kT/h). They're forward rates, in the limit of high pressure, with any complex in a steady state. An error of 10 kJ/mol changes one eightfold at 300 °C. The shared entropies' error can be tenfold too, and isn't in the spread.", "starts": "The second search also started from saddles that further searches had found on the potential, mostly by starting from the same molecule's at other sites."}, "known_errors": ["Against measurements on small molecules, ωB97M-V missed three of our five marks. Its reaction enthalpies are off by 7 kJ/mol on average (8%) in 27 cases with no transition metal, which passed, and by 20 (24%) in 14 with one, which missed. Its 16 rates of abstraction are off threefold on average, which passed. Its 12 other rates are off twentyfold, and their changes between like cases by 106%, which missed. The worst are its only two of transition metals: Ti(NMe2)4 with NH3 is ten million times too slow, for no known reason, and Fe(CO)4 with H2, which changes spin, 20,000 times too fast. Its 20 activation energies are off by 7 kJ/mol (42%), which missed. In that order CCSD(T), which lacks that Ti case, is off by 6%, 16%, elevenfold, eightfold and 21%. Four more cases have no calculated rate. Nearly all the rates are of silanes and germanes, and none is of Mo, W, Ru, Rh or Ir, nor of an exchange between centres, a silylation, an addition to an oxo or a transfer of O.", "In 47 random cases with a rate, most of them small, a separate search from other random starts gave one over ten times higher in 1 (2%), by 300,000 times, and over ten times lower in 2.", "DFT refines only the potential's lowest saddle for a stage, unless that fails. ", "No site's model was checked against a measurement on a surface. So a small difference between two sites may be chance."], "molecules": {"HfCp2Cl2": {"spin": "singlet", "reacting_bonds": ["Hf–C 2.48 Å, order 0.39; summed over that group's 5 donor atoms, 1.80"], "charges_e": ["Hf +0.51"], "dipole_D": 4.73, "symmetry_number": 2}, "cyclo[NHSiH2NHSiH2]": {"spin": "singlet", "reacting_bonds": ["Si–N 1.73 Å, order 1.05"], "charges_e": ["Si +0.42"], "dipole_D": 0.0, "symmetry_number": 4}, "Hf(NHSiH2NHSiH2(cyclo[CHCHCHCHCH]))CpCl2": {"search": "This form is from a further search, which made its ligands change places. It's 17 kJ/mol under the first search's in ωB97M-V, from which the path was sought.", "spin": "singlet", "reacting_bonds": ["Hf–N 2.07 Å, order 1.01", "Si–C 1.89 Å, order 0.94"], "charges_e": ["Hf +0.58", "Si +0.36"], "dipole_D": 2.97, "symmetry_number": 1}}, "the_parted_bond_in_the_product": "Hf–C 4.35 Å, order 0.00", "reaction_enthalpy_at_298_K_kJ_mol": {"ωB97M-V": -21.9, "PW6B95-D3(BJ)": -10.2, "PBE0-D3(BJ)": -28.8, "r²SCAN-D4": -28.2, "range": "18.6 kJ/mol, 84% of their mean size", "signs": "agree"}, "of_which_zero_point_kJ_mol": 4.3, "reaction_entropy_at_298_K_J_mol_K": -169.0, "ωB97M-V_reaction_free_energy_at_1_bar_kJ_mol": {"100 °C": 42.3, "200 °C": 60.9, "300 °C": 79.5, "400 °C": 98.1}, "paths": [{"whole_spin": "singlet", "tries": 226, "path": "The lowest that one search found. A lower one may exist.", "another_search": "Those tries were in two searches, and the other's path is 1.4 powers of ten slower at 300 °C in ωB97M-V.", "stages": [{"saddle_between": "the reactants' complex and the product, by descents on the potential, whose saddle is like this one", "imaginary_mode_cm-1": "104i", "enthalpy_over_the_free_reactants_at_298_K_kJ_mol": {"ωB97M-V": 76.9, "PW6B95-D3(BJ)": 64.0, "PBE0-D3(BJ)": 61.4, "r²SCAN-D4": 66.2, "range": "15.5 kJ/mol, 23% of their mean size", "signs": "agree"}, "of_which_zero_point_kJ_mol": 8.4, "entropy_at_298_K_J_mol_K": -205.8, "parting": ["Hf–C 2.61 Å, order 0.42; summed over that group's 5 donor atoms, 0.60", "Si–N 1.88 Å, order 0.76"], "forming": ["Hf–N 2.22 Å, order 0.57", "Si–C 2.39 Å, order 0.31"], "other_bonds_between_the_two": ["Hf–Si 2.95 Å, order 0.24", "Hf–H 2.16 Å, order 0.24", "C–Si 2.43 Å, order 0.36"], "charge_on_the_first_reactants_atoms_e": -0.01, "structure_Å": "Hf 0.00 0.00 0.00; C 0.53 -0.87 -2.96; H 0.11 -0.01 -3.48; C -0.18 -1.67 -2.00; H -1.25 -1.58 -1.83; C 0.62 -2.83 -1.75; H 0.36 -3.65 -1.09; C 1.81 -2.72 -2.47; H 2.64 -3.43 -2.46; C 1.78 -1.50 -3.21; H 2.50 -1.19 -3.97; C 0.15 -2.00 1.50; H 0.95 -2.72 1.33; C 0.21 -0.86 2.32; H 1.08 -0.52 2.88; C -1.04 -0.19 2.25; H -1.29 0.75 2.74; C -1.88 -0.93 1.38; H -2.89 -0.67 1.09; C -1.14 -2.05 0.91; H -1.51 -2.81 0.23; Cl 0.87 2.02 1.01; Cl -1.84 1.04 -1.16; N 2.10 -0.58 -0.41; H 2.14 -1.58 -0.62; Si 2.17 0.53 -1.93; H 2.32 1.07 -3.31; H 0.89 1.24 -1.53; N 3.64 1.10 -1.19; H 4.23 1.85 -1.50; Si 3.60 0.11 0.20; H 3.51 0.75 1.53; H 4.65 -0.95 0.26"}]}], "rates": {"°C": [100, 200, 300, 400], "log10_rate_constant_cm3_per_molecule_and_s": {"ωB97M-V": [-27.9, -25.5, -23.9, -22.7], "PW6B95-D3(BJ)": [-26.1, -24.1, -22.7, -21.7], "PBE0-D3(BJ)": [-25.8, -23.8, -22.5, -21.5], "r²SCAN-D4": [-26.4, -24.3, -22.9, -21.9], "range": [2.1, 1.7, 1.4, 1.2]}, "ωB97M-V_log10_chance_per_collision": [-18.4, -16.0, -14.4, -13.3], "ωB97M-V_limited_at_300_°C_by": "a saddle", "ωB97M-V_tunnelling_factor_at_the_highest_saddle": [1.0, 1.0, 1.0, 1.0]}, "doubts": ["Some of these results are doubtful; see the notes after them."], "notes_on_the_results": {"doubts": ["In the product the new group has bent back and binds the metal again (Hf–N 2.46 Å, order 0.34), which lowers its enthalpy and entropy. A surface may not allow that, unless it's by a neighbouring group of the site itself.", "The highest saddle is also held by another of the model's groups (Hf–H 2.16 Å, order 0.24). Unless that is a neighbouring group of the site itself, a surface may not offer it, so the saddle may lie too low.", "cyclo[NHSiH2NHSiH2] has an imaginary mode, of 164i cm⁻¹, which is counted as real. A lower structure may lie near.", "On the potential the singlet saddle's descent towards the reactants stops in a strained form, about 38 kJ/mol over them. The way between the two wasn't sought, so the barrier may be higher."]}, "run_times": ["search over shapes, conformers and spins, with the learned potential OrbMol-v2, 2 runs (10 to 23 atoms): 28 to 182 s each on 4 vCPUs (AMD EPYC).", "ωB97X-D3(BJ) relaxations and vibrations, and single points in four functionals, in PySCF (23 atoms): 2,091 s on 16 vCPUs (AMD EPYC).", "ωB97X-D3(BJ) relaxations and vibrations, and single points in four functionals, in PySCF (10 atoms): 187 s on 8 vCPUs (AMD EPYC).", "search over shapes, conformers and spins, with the learned potential OrbMol-v2 (33 atoms): 430 s on 16 vCPUs (AMD EPYC).", "ωB97X-D3(BJ) relaxations and vibrations, and single points in four functionals, in PySCF, 3 runs (33 atoms): 5,660 to 9,433 s each on 32 vCPUs (AMD EPYC, Intel Xeon).", "search for a reaction's path, with the learned potential OrbMol-v2, 2 runs (33 atoms): 1,850 to 2,186 s each on 16 vCPUs (AMD EPYC, Intel Xeon).", "ωB97X-D3(BJ) saddle search and vibrations, and single points in four functionals, in PySCF, 2 runs (33 atoms): 5,583 to 5,759 s each on 32 vCPUs (Intel Xeon).", "search for forms with the ligands in other places, with the learned potential OrbMol-v2 (33 atoms): 83 s on 4 vCPUs (AMD EPYC)."]}